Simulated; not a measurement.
{"material": "R-3m CdCN₂(01-12) on Pm-3m SrTiO₃(100)", "family": "junctions of semiconductors and insulators", "design": {"substrate": "SrTiO3", "film": "CdCN2", "fit": 1}, "method": "One abrupt interface between two stoichiometric slabs in vacuum, at 0 K, with the film strained to the substrate. Indices are on the axes of each space group's standard setting. Each crystal was relaxed beforehand in r²SCAN+rVV10 in VASP. The learned potential PET-MAD ranked its faces and endings, and with D3 chose the arrangement, and but for magnetic metals and some other magnets set the film's thinning and inner displacements and each slab's far face, which DFT holds as they are. r²SCAN+rVV10 in our DFT code (PAW, 480 eV, dipole correction) relaxed up to 6 Å on each side of the interface, and the same atoms of each slab alone, for up to three pairs of endings. The values are those of the pair with the highest work of separation less the cost of its two cuts, which is the potential's less what the bare slabs gain in DFT. Band edges are those of the unstrained bulk crystals in HSE06, plus any spin–orbit shift from r²SCAN in VASP, lined up by the atoms' potentials in each slab's middle, and followed to the interface along any field there.", "check_against_measurements": {"summary": "The valence offsets were compared with published measurements on 103 pairs, whatever face was measured, and the conduction offsets on 40, many of them derived from measured gaps. They were 0.91 and 0.93 eV off (root mean square). Half of the valence offsets were within 0.38 eV, but 19 missed by over 1 eV, and the worst by 3.9 eV. Sorted afterwards, those with a face that is said to be made neutral by a partly filled plane, or with a warning of a field, did no better than predicting no change, and those with a gap of over 6 eV were about 1.2 eV off. The work and the dipole are unchecked. About a fifth of the library was added after this comparison: most of its magnets, ordered alloys and semimetals, every crystal of over 24 atoms, and those with Pr, Nd or a noble gas.", "properties": {"valence offset": {"bar": "missed, with a mean error in a change of 0.92 eV, against a bar of 0.35 and 1.76 for predicting no change", "least_change_taken_as_resolved": "0.95 eV"}, "conduction offset": {"bar": "missed, with a mean error in a change of 0.70 eV, against a bar of 0.35 and 1.42 for predicting no change", "least_change_taken_as_resolved": "0.95 eV"}}}, "known_limit": "Our DFT code often warns that a k-mesh, which is shifted off Γ, lacks the crystal's symmetry. For 107 bulk crystals with that warning, the HSE06 gaps were within 0.1 eV of VASP's. Its effect on the slabs is untested.", "warnings": ["Nothing tests how far the two crystals would react in time, or whether this interface could be grown. Other faces, endings or oxygen contents can give very different values."], "substrate": {"formula": "SrTiO3", "space_group": "Pm-3m", "lattice_lengths_A": [3.902, 3.902, 3.902], "face": "(100)", "cells_in_the_ending": 1, "outer_planes_before_relaxing": "TiO₂, SrO at 2.0 Å", "on_the_relaxed_bare_face": "each element's outermost atom lies at a depth of 0.0 Å for O, 0.1 Å for Ti and 1.8 Å for Sr", "hse06_gap_eV": 3.34, "r2scan_rvv10_gap_without_spin_orbit_coupling_eV": 2.27, "spin_orbit_coupling_included": true, "bare_ionisation_energy_eV": 7.15, "bare_electron_affinity_eV": 3.81}, "film": {"formula": "CdCN2", "space_group": "R-3m", "lattice_lengths_A": [3.533, 3.533, 14.586], "face": "(01-12)", "cells_in_the_ending": 1, "outer_planes_before_relaxing": "N, CdC at 0.5 Å, N at 1.0 Å, N at 2.8 Å", "on_the_relaxed_bare_face": "each element's outermost atom lies at a depth of 0.0 Å for N, 0.2 Å for C and 0.3 Å for Cd", "note": "The lattice lengths are the unstrained crystal's, and the bare levels the strained film's.", "hse06_gap_eV": 3.6, "r2scan_rvv10_gap_without_spin_orbit_coupling_eV": 2.73, "spin_orbit_coupling_included": true, "bare_ionisation_energy_eV": 5.5, "bare_electron_affinity_eV": 1.9}, "fit": "3 cells of CdCN₂(01-12) on 4 of SrTiO₃(100), with [01-1-1] along [011], in 60.9 Å² and 184 atoms; the film is strained by +4.7% and +4.1% in the plane and −4.6% along its normal", "values": {"valence_offset_eV": 1.16, "conduction_offset_eV": 1.42, "work_of_separation_J_per_m2": 1.08, "shortest_distance_across_A": 2.21, "interface_dipole_eV": -0.49, "alignment": "staggered (type II), with the lower conduction edge in SrTiO₃ and the higher valence edge in CdCN₂"}, "standard_errors": {}, "definitions": {"valence_offset_eV": "The film's valence edge less the substrate's.", "conduction_offset_eV": "The film's conduction edge less the substrate's.", "work_of_separation_J_per_m2": "The energy to part the interface into two relaxed slabs, with the film still strained.", "shortest_distance_across_A": "The shortest distance between an atom of the substrate and one of the film.", "interface_dipole_eV": "How far joining raises the film's levels against the substrate's, from where a common vacuum level puts them."}, "search": ["the learned potential PET-MAD, with D3's dispersion, relaxed 32 placings of 2 pairs of endings, and has a work of separation of 1.03 J/m² for this one", "SrTiO₃ ends, before relaxing and in one cell of its face, in TiO₂, SrO at 2.0 Å", "CdCN₂ ends, before relaxing and in one cell of its face, in N, CdC at 0.5 Å, N at 1.0 Å, N at 2.8 Å"], "other_endings": ["in the same DFT with SrTiO₃ ending in SrO, TiO₂ at 2.0 Å, which ranks 0.39 J/m² behind: valence offset +0.41 eV, conduction offset +0.67 eV, dipole +1.32 eV and work of separation 0.70 J/m², with a bare ionisation energy of 4.59 eV for SrTiO₃ and Cd–O nearest across (its joined cell's furthest atom, of Cd, moved 0.57 Å)"], "bonding": "shortest distance across 2.21 Å (N–Ti, the film's atom first); contacts within 1.17 times their covalent radii and 0.7 Å of both atoms' shortest: N–Ti 4.9 per nm² at 2.21–2.28 Å, Cd–O 4.9 per nm² at 2.24–2.34 Å", "structure": {"cell_A": [[3.902, 3.902, 0.0], [-7.804, 7.804, 0.0], [0.0, 0.0, 50.4]], "symbols": "Sr O Ti O O Sr O Ti O O Sr O Ti O O Sr O Ti O O Sr O Ti O O Sr O Ti O O Sr O Ti O O Sr O Ti O O Sr O Ti O O Sr O Ti O O Sr O Ti O O Sr O Ti O O Sr O Ti O O Sr O Ti O O Sr O Ti O O Sr O Ti O O Sr O Ti O O Sr O Ti O O Sr O Ti O O Sr O Ti O O N Cd C N N Cd C N N Cd C N N Cd C N N Cd C N N Cd C N N Cd C N N Cd C N N Cd C N N Cd C N N Cd C N N Cd C N N Cd C N N Cd C N N Cd C N N Cd C N N Cd C N N Cd C N N Cd C N N Cd C N N Cd C N", "substrate_atoms": 100, "positions_from_the_learned_potential_A": [[-3.9, 3.9, 7.28], [-1.95, 5.85, 7.07], [-1.95, 5.85, 8.97], [-3.9, 5.85, 9.02], [-1.95, 3.9, 9.02], [-3.9, 3.9, 11.02], [-1.95, 5.85, 10.98], [-1.95, 5.85, 12.92], [-3.9, 5.85, 12.92], [-1.95, 3.9, 12.92], [-3.9, 3.9, 14.87], [-1.95, 5.85, 14.87], [-1.95, 5.85, 16.82], [-3.9, 5.85, 16.82], [-1.95, 3.9, 16.82], [-3.9, 3.9, 18.77], [-1.95, 5.85, 18.77], [-2.02, 5.86, 20.73], [-3.89, 5.74, 20.68], [-1.84, 3.9, 20.61], [-0.09, 7.88, 22.74], [-2.03, 5.68, 22.69], [-1.96, 5.94, 24.62], [-3.81, 5.73, 24.78], [-1.75, 3.74, 24.87], [-3.9, 7.81, 7.28], [-1.95, 9.75, 7.07], [-5.85, 5.85, 8.97], [-3.9, 9.75, 9.02], [-1.95, 7.8, 9.02], [-3.9, 7.8, 11.02], [-1.95, 9.75, 10.98], [-1.95, 9.76, 12.92], [-3.9, 9.76, 12.92], [-1.95, 7.8, 12.92], [-3.9, 7.8, 14.87], [-1.95, 9.76, 14.87], [-1.95, 9.76, 16.82], [-3.9, 9.76, 16.82], [-1.95, 7.8, 16.82], [-3.9, 7.8, 18.77], [-1.95, 9.76, 18.77], [-1.99, 9.79, 20.73], [-3.87, 9.83, 20.74], [-2.02, 7.79, 20.8], [-3.94, 7.82, 22.79], [-5.76, 5.95, 22.72], [-2.09, 9.83, 24.65], [-3.89, 9.79, 24.52], [-1.96, 7.76, 24.5], [-7.8, 7.81, 7.28], [-5.86, 9.75, 7.07], [1.95, 1.95, 8.97], [-0.0, 1.95, 9.02], [-5.85, 7.8, 9.02], [-7.8, 7.8, 11.02], [-5.85, 9.75, 10.98], [-5.85, 9.76, 12.92], [0.0, 1.95, 12.92], [-5.85, 7.8, 12.92], [0.0, 0.0, 14.87], [-5.85, 9.76, 14.87], [-5.85, 9.76, 16.82], [0.0, 1.95, 16.82], [-5.85, 7.8, 16.82], [0.0, 0.0, 18.77], [-5.85, 9.76, 18.77], [1.9, 1.96, 20.72], [0.02, 1.86, 20.68], [-5.74, 7.79, 20.66], [-3.91, 11.7, 22.68], [-5.85, 9.61, 22.64], [1.82, 2.05, 24.54], [0.03, 1.84, 24.5], [-5.81, 7.8, 24.79], [0.0, 3.9, 7.28], [1.95, 5.85, 7.07], [-1.95, 1.95, 8.97], [-0.0, 5.85, 9.02], [1.95, 3.9, 9.02], [0.0, 3.9, 11.02], [1.95, 5.85, 10.98], [1.95, 5.85, 12.92], [0.0, 5.85, 12.92], [1.95, 3.9, 12.92], [0.0, 3.9, 14.87], [1.95, 5.85, 14.87], [1.95, 5.85, 16.82], [0.0, 5.85, 16.82], [1.95, 3.9, 16.82], [0.0, 3.9, 18.77], [1.95, 5.85, 18.77], [1.9, 5.9, 20.66], [0.02, 5.93, 20.74], [1.89, 3.9, 20.77], [-0.06, 3.94, 22.65], [-1.88, 2.14, 22.59], [1.88, 5.86, 24.38], [0.05, 5.86, 24.37], [1.93, 3.91, 24.3], [1.22, 2.75, 43.33], [-4.24, 10.3, 43.05], [0.37, 1.9, 43.13], [-0.5, 1.03, 42.89], [0.92, 5.05, 40.72], [-0.57, 0.96, 40.5], [-5.13, 9.41, 40.42], [-5.96, 8.56, 40.1], [-0.75, 0.82, 38.2], [-6.08, 8.41, 37.79], [2.37, 3.86, 37.79], [1.59, 2.99, 37.37], [-1.18, 3.0, 35.51], [1.3, 2.79, 35.09], [-7.16, 7.34, 35.1], [-4.04, 10.37, 34.68], [1.0, 2.57, 32.82], [-4.33, 10.17, 32.4], [0.22, 1.71, 32.4], [-0.56, 0.84, 31.99], [0.79, 4.84, 30.08], [-0.71, 0.79, 29.69], [-5.3, 9.09, 29.76], [-6.16, 8.25, 29.45], [3.09, 4.35, 27.41], [-6.25, 8.09, 27.11], [2.34, 3.47, 27.06], [1.52, 2.61, 26.69], [-1.38, 5.35, 43.33], [0.96, 5.09, 43.05], [-2.23, 4.5, 43.13], [-3.1, 3.63, 42.89], [-1.69, 7.65, 40.72], [-3.17, 3.56, 40.5], [0.08, 4.21, 40.42], [-0.76, 3.36, 40.1], [-3.35, 3.42, 38.2], [-0.88, 3.21, 37.79], [-0.23, 6.46, 37.79], [-1.01, 5.6, 37.37], [-3.78, 5.6, 35.51], [-1.3, 5.39, 35.09], [-1.96, 2.13, 35.1], [1.17, 5.17, 34.68], [-1.6, 5.17, 32.82], [0.87, 4.96, 32.4], [-2.38, 4.31, 32.4], [-3.16, 3.45, 31.99], [-1.92, 7.43, 30.08], [-3.27, 3.36, 29.72], [-0.01, 4.02, 29.62], [-0.81, 3.21, 29.15], [0.4, 7.2, 27.48], [-0.73, 3.42, 26.84], [-0.52, 6.49, 27.11], [-1.41, 5.73, 26.72], [-3.98, 7.95, 43.33], [-1.64, 7.69, 43.05], [-4.83, 7.1, 43.13], [-5.7, 6.23, 42.89], [-4.29, 10.25, 40.72], [-5.77, 6.16, 40.5], [-2.52, 6.81, 40.42], [-3.36, 5.96, 40.1], [-5.95, 6.02, 38.2], [-3.48, 5.81, 37.79], [-2.83, 9.06, 37.79], [-3.61, 8.2, 37.37], [-6.38, 8.2, 35.51], [-3.91, 7.99, 35.09], [-4.56, 4.74, 35.1], [-1.43, 7.77, 34.68], [-4.2, 7.77, 32.82], [-1.73, 7.56, 32.4], [-4.98, 6.91, 32.4], [-5.76, 6.05, 31.99], [-4.46, 9.93, 30.07], [-2.07, 9.8, 29.73], [-2.76, 6.59, 29.77], [-3.59, 5.72, 29.48], [-2.17, 9.63, 26.88], [-3.74, 5.62, 27.12], [-3.07, 8.76, 27.09], [-3.91, 7.95, 27.3]], "relaxed_positions_A": [[-3.9, 3.9, 7.28], [-1.95, 5.85, 7.07], [-1.95, 5.85, 8.97], [-3.9, 5.85, 9.02], [-1.95, 3.9, 9.02], [-3.9, 3.9, 11.02], [-1.95, 5.85, 10.98], [-1.95, 5.85, 12.92], [-3.9, 5.85, 12.92], [-1.95, 3.9, 12.92], [-3.9, 3.9, 14.87], [-1.95, 5.85, 14.87], [-1.95, 5.85, 16.82], [-3.9, 5.85, 16.82], [-1.95, 3.9, 16.82], [-3.9, 3.9, 18.77], [-1.95, 5.85, 18.77], [-2.0, 5.86, 20.73], [-3.9, 5.76, 20.69], [-1.86, 3.9, 20.61], [-0.07, 7.87, 22.75], [-2.02, 5.69, 22.7], [-1.94, 5.93, 24.62], [-3.81, 5.73, 24.79], [-1.75, 3.74, 24.85], [-3.9, 7.81, 7.28], [-1.95, 9.75, 7.07], [-5.85, 5.85, 8.97], [-3.9, 9.75, 9.02], [-1.95, 7.8, 9.02], [-3.9, 7.8, 11.02], [-1.95, 9.75, 10.98], [-1.95, 9.76, 12.92], [-3.9, 9.76, 12.92], [-1.95, 7.8, 12.92], [-3.9, 7.8, 14.87], [-1.95, 9.76, 14.87], [-1.95, 9.76, 16.82], [-3.9, 9.76, 16.82], [-1.95, 7.8, 16.82], [-3.9, 7.8, 18.77], [-1.95, 9.76, 18.77], [-1.97, 9.79, 20.73], [-3.88, 9.81, 20.74], [-2.01, 7.79, 20.81], [-3.94, 7.82, 22.8], [-5.77, 5.94, 22.73], [-2.09, 9.82, 24.66], [-3.89, 9.78, 24.54], [-1.95, 7.76, 24.52], [-7.8, 7.81, 7.28], [-5.86, 9.75, 7.07], [1.95, 1.95, 8.97], [-0.0, 1.95, 9.02], [-5.85, 7.8, 9.02], [-7.8, 7.8, 11.02], [-5.85, 9.75, 10.98], [-5.85, 9.76, 12.92], [0.0, 1.95, 12.92], [-5.85, 7.8, 12.92], [0.0, 0.0, 14.87], [-5.85, 9.76, 14.87], [-5.85, 9.76, 16.82], [0.0, 1.95, 16.82], [-5.85, 7.8, 16.82], [0.0, 0.0, 18.77], [-5.85, 9.76, 18.77], [1.92, 1.96, 20.72], [0.02, 1.87, 20.69], [-5.77, 7.79, 20.67], [-3.89, 11.7, 22.68], [-5.84, 9.61, 22.65], [1.83, 2.06, 24.54], [0.03, 1.84, 24.49], [-5.81, 7.79, 24.8], [0.0, 3.9, 7.28], [1.95, 5.85, 7.07], [-1.95, 1.95, 8.97], [-0.0, 5.85, 9.02], [1.95, 3.9, 9.02], [0.0, 3.9, 11.02], [1.95, 5.85, 10.98], [1.95, 5.85, 12.92], [0.0, 5.85, 12.92], [1.95, 3.9, 12.92], [0.0, 3.9, 14.87], [1.95, 5.85, 14.87], [1.95, 5.85, 16.82], [0.0, 5.85, 16.82], [1.95, 3.9, 16.82], [0.0, 3.9, 18.77], [1.95, 5.85, 18.77], [1.91, 5.89, 20.67], [0.01, 5.91, 20.74], [1.9, 3.9, 20.78], [-0.06, 3.93, 22.66], [-1.89, 2.14, 22.6], [1.89, 5.85, 24.38], [0.06, 5.86, 24.38], [1.94, 3.91, 24.29], [1.2, 2.74, 43.27], [-4.26, 10.28, 42.99], [0.35, 1.89, 43.07], [-0.52, 1.02, 42.83], [0.89, 5.04, 40.67], [-0.59, 0.95, 40.45], [-5.15, 9.4, 40.36], [-5.99, 8.55, 40.05], [-0.77, 0.81, 38.14], [-6.1, 8.4, 37.73], [2.35, 3.85, 37.73], [1.57, 2.98, 37.32], [-1.2, 2.99, 35.45], [1.27, 2.78, 35.04], [-7.18, 7.33, 35.04], [-4.06, 10.36, 34.63], [0.98, 2.56, 32.76], [-4.35, 10.15, 32.35], [0.2, 1.7, 32.35], [-0.58, 0.83, 31.93], [0.78, 4.83, 30.04], [-0.74, 0.77, 29.64], [-5.33, 9.1, 29.72], [-6.18, 8.26, 29.42], [3.05, 4.46, 27.34], [-6.29, 8.1, 27.07], [2.31, 3.53, 27.04], [1.53, 2.63, 26.69], [-1.4, 5.34, 43.27], [0.94, 5.08, 42.99], [-2.25, 4.49, 43.07], [-3.12, 3.62, 42.83], [-1.71, 7.64, 40.67], [-3.19, 3.55, 40.45], [0.05, 4.2, 40.36], [-0.78, 3.35, 40.05], [-3.38, 3.41, 38.14], [-0.9, 3.2, 37.73], [-0.25, 6.45, 37.73], [-1.03, 5.58, 37.32], [-3.8, 5.59, 35.45], [-1.33, 5.38, 35.04], [-1.98, 2.12, 35.04], [1.14, 5.16, 34.63], [-1.62, 5.16, 32.76], [0.85, 4.95, 32.35], [-2.4, 4.3, 32.35], [-3.18, 3.43, 31.93], [-1.91, 7.42, 30.03], [-3.3, 3.35, 29.68], [-0.02, 4.01, 29.61], [-0.83, 3.19, 29.16], [0.45, 7.18, 27.43], [-0.84, 3.34, 26.86], [-0.48, 6.46, 27.09], [-1.4, 5.71, 26.75], [-4.0, 7.94, 43.27], [-1.66, 7.68, 42.99], [-4.85, 7.09, 43.07], [-5.72, 6.22, 42.83], [-4.31, 10.24, 40.67], [-5.8, 6.15, 40.45], [-2.55, 6.8, 40.36], [-3.39, 5.95, 40.05], [-5.98, 6.01, 38.14], [-3.5, 5.8, 37.73], [-2.86, 9.05, 37.73], [-3.63, 8.19, 37.32], [-6.4, 8.19, 35.45], [-3.93, 7.98, 35.04], [-4.58, 4.72, 35.04], [-1.46, 7.76, 34.63], [-4.23, 7.76, 32.76], [-1.75, 7.55, 32.35], [-5.01, 6.9, 32.35], [-5.78, 6.04, 31.93], [-4.48, 9.94, 30.02], [-2.08, 9.79, 29.66], [-2.76, 6.57, 29.74], [-3.59, 5.71, 29.45], [-2.19, 9.62, 26.93], [-3.74, 5.6, 27.1], [-3.09, 8.75, 27.11], [-3.94, 7.93, 27.28]], "largest_force_eV_per_A": 0.031}, "run_times": ["structure search with the learned potential PET-MAD and D3 (184 atoms): 425 s on 16 vCPUs (Intel Xeon).", "r²SCAN+rVV10 potentials and edges of a bulk crystal in our DFT code, 2 runs (4 to 5 atoms): 4 s each on 16 vCPUs (AMD EPYC).", "HSE06 band edges of a bulk crystal in our DFT code, 2 runs (4 to 5 atoms): 5 to 6 s each on 16 vCPUs (AMD EPYC, Intel Xeon).", "r²SCAN+rVV10 relaxation of a slab in our DFT code, 5 runs (84 to 184 atoms): 79 to 1,096 s each on 16 vCPUs (AMD EPYC, Intel Xeon).", "r²SCAN+rVV10 single point of a slab in our DFT code, 5 runs (84 to 184 atoms): 20 to 235 s each on 16 vCPUs (AMD EPYC, Intel Xeon)."]}